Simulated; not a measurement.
{"material": "Fm-3m KBr(100) on F-43m GaSb(110)", "family": "junctions of semiconductors and insulators", "design": {"substrate": "GaSb", "film": "KBr", "fit": 1}, "method": "One abrupt interface between two stoichiometric slabs in vacuum, at 0 K, with the film strained to the substrate. Indices are on the axes of each space group's standard setting. Each crystal was relaxed beforehand in r²SCAN+rVV10 in VASP. The learned potential PET-MAD ranked its faces and endings, and with D3 chose the arrangement, and but for magnetic metals and some other magnets set the film's thinning and inner displacements and each slab's far face, which DFT holds as they are. r²SCAN+rVV10 in our DFT code (PAW, 480 eV, dipole correction) relaxed up to 6 Å on each side of the interface, and the same atoms of each slab alone, for up to three pairs of endings. The values are those of the pair with the highest work of separation less the cost of its two cuts, which is the potential's less what the bare slabs gain in DFT. Band edges are those of the unstrained bulk crystals in HSE06, plus any spin–orbit shift from r²SCAN in VASP, lined up by the atoms' potentials in each slab's middle, and followed to the interface along any field there.", "check_against_measurements": {"summary": "The valence offsets were compared with published measurements on 103 pairs, whatever face was measured, and the conduction offsets on 40, many of them derived from measured gaps. They were 0.91 and 0.93 eV off (root mean square). Half of the valence offsets were within 0.38 eV, but 19 missed by over 1 eV, and the worst by 3.9 eV. Sorted afterwards, those with a face that is said to be made neutral by a partly filled plane, or with a warning of a field, did no better than predicting no change, and those with a gap of over 6 eV were about 1.2 eV off. The work and the dipole are unchecked. About a fifth of the library was added after this comparison: most of its magnets, ordered alloys and semimetals, every crystal of over 24 atoms, and those with Pr, Nd or a noble gas.", "properties": {"valence offset": {"bar": "missed, with a mean error in a change of 0.92 eV, against a bar of 0.35 and 1.76 for predicting no change", "least_change_taken_as_resolved": "0.95 eV"}, "conduction offset": {"bar": "missed, with a mean error in a change of 0.70 eV, against a bar of 0.35 and 1.42 for predicting no change", "least_change_taken_as_resolved": "0.95 eV"}}}, "known_limit": "Our DFT code often warns that a k-mesh, which is shifted off Γ, lacks the crystal's symmetry. For 107 bulk crystals with that warning, the HSE06 gaps were within 0.1 eV of VASP's. Its effect on the slabs is untested.", "warnings": ["Nothing tests how far the two crystals would react in time, or whether this interface could be grown. Other faces, endings or oxygen contents can give very different values."], "caution": "Some of these results are doubtful; see the notes after them.", "substrate": {"formula": "GaSb", "space_group": "F-43m", "lattice_lengths_A": [6.11, 6.11, 6.11], "face": "(110)", "cells_in_the_ending": 1, "outer_planes_before_relaxing": "GaSb, GaSb at 2.2 Å", "on_the_relaxed_bare_face": "each element's outermost atom lies at a depth of 0.0 Å for Sb and 0.8 Å for Ga", "hse06_gap_eV": 0.61, "r2scan_rvv10_gap_without_spin_orbit_coupling_eV": 0.49, "spin_orbit_coupling_included": true, "bare_ionisation_energy_eV": 4.56, "bare_electron_affinity_eV": 3.94}, "film": {"formula": "KBr", "space_group": "Fm-3m", "lattice_lengths_A": [6.545, 6.545, 6.545], "face": "(100)", "cells_in_the_ending": 1, "outer_planes_before_relaxing": "KBr, KBr at 3.3 Å", "on_the_relaxed_bare_face": "each element's outermost atom lies at a depth of 0.0 Å for Br and 0.0 Å for K", "note": "The lattice lengths are the unstrained crystal's, and the bare levels the strained film's.", "hse06_gap_eV": 5.52, "r2scan_rvv10_gap_without_spin_orbit_coupling_eV": 5.05, "spin_orbit_coupling_included": true, "bare_ionisation_energy_eV": 6.52, "bare_electron_affinity_eV": 1.0}, "fit": "6 cells of KBr(100) on 5 of GaSb(110), with [01-3] along [1-11], in 132.0 Å² and 182 atoms; the film is strained by +4.4% and −1.6% in the plane and +0.0% along its normal", "values": {"valence_offset_eV": -2.94, "conduction_offset_eV": 1.96, "work_of_separation_J_per_m2": 0.17, "shortest_distance_across_A": 2.6, "interface_dipole_eV": -0.98, "alignment": "straddling (type I), with the lower conduction edge in GaSb and the higher valence edge in GaSb"}, "standard_errors": {}, "definitions": {"valence_offset_eV": "The film's valence edge less the substrate's.", "conduction_offset_eV": "The film's conduction edge less the substrate's.", "work_of_separation_J_per_m2": "The energy to part the interface into two relaxed slabs, with the film still strained.", "shortest_distance_across_A": "The shortest distance between an atom of the substrate and one of the film.", "interface_dipole_eV": "How far joining raises the film's levels against the substrate's, from where a common vacuum level puts them."}, "search": ["the learned potential PET-MAD, with D3's dispersion, relaxed 32 placings, and has a work of separation of 0.17 J/m² for this one", "GaSb ends, before relaxing and in one cell of its face, in GaSb, GaSb at 2.2 Å", "KBr ends, before relaxing and in one cell of its face, in KBr, KBr at 3.3 Å"], "other_endings": [], "bonding": "shortest distance across 2.60 Å (Br–Ga, the film's atom first); contacts within 1.17 times their covalent radii and 0.7 Å of both atoms' shortest: Br–Ga 0.8 per nm² at 2.60 Å, K–Sb 3.0 per nm² at 3.50–3.92 Å", "structure": {"cell_A": [[-8.64, 6.11, 0.0], [-4.32, -12.219, 0.0], [0.0, 0.0, 56.0]], "symbols": "Ga Sb Ga Sb Ga Sb Ga Sb Ga Sb Ga Sb Ga Sb Ga Sb Ga Sb Ga Sb Ga Sb Ga Sb Ga Sb Ga Sb Ga Sb Ga Sb Ga Sb Ga Sb Ga Sb Ga Sb Ga Sb Ga Sb Ga Sb Ga Sb Ga Sb Ga Sb Ga Sb Ga Sb Ga Sb Ga Sb Ga Sb Ga Sb Ga Sb Ga Sb Ga Sb Ga Sb Ga Sb Ga Sb Ga Sb Ga Sb Ga Sb Ga Sb Ga Sb Ga Sb Ga Sb Ga Sb Ga Sb Ga Sb Ga Sb Ga Sb Ga Sb Ga Sb Ga Sb Ga Sb Ga Sb K Br K Br K Br K Br K Br K Br K Br K Br K Br K Br K Br K Br K Br K Br K Br K Br K Br K Br K Br K Br K Br K Br K Br K Br K Br K Br K Br K Br K Br K Br K Br K Br K Br K Br K Br K Br", "substrate_atoms": 110, "positions_from_the_learned_potential_A": [[-4.33, -5.65, 7.84], [-6.49, -4.37, 7.06], [-6.48, -3.08, 9.4], [-4.32, -1.54, 9.53], [-8.64, -6.1, 11.67], [-6.48, -4.56, 11.63], [-6.48, -3.05, 13.81], [-8.64, -1.53, 13.81], [-8.64, -6.11, 15.97], [-6.48, -4.58, 15.97], [-6.48, -3.05, 18.13], [-8.64, -1.53, 18.13], [-8.64, -6.11, 20.29], [-6.48, -4.58, 20.29], [-6.48, -3.05, 22.45], [-8.64, -1.53, 22.45], [-8.64, -6.1, 24.6], [-6.48, -4.56, 24.64], [-6.45, -3.07, 26.86], [-8.64, -1.57, 26.73], [-8.64, -5.7, 28.4], [-6.49, -4.44, 29.16], [-4.33, 0.46, 7.84], [-6.49, 1.74, 7.06], [-6.48, 3.03, 9.4], [-8.64, -7.65, 9.53], [-8.64, 0.01, 11.67], [-6.48, 1.55, 11.63], [-6.48, 3.05, 13.81], [-8.64, 4.58, 13.81], [-8.64, 0.0, 15.97], [-6.48, 1.53, 15.97], [-6.48, 3.05, 18.13], [-8.64, 4.58, 18.13], [-8.64, 0.0, 20.29], [-6.48, 1.53, 20.29], [-6.48, 3.05, 22.45], [-8.64, 4.58, 22.45], [-8.65, 0.01, 24.6], [-6.48, 1.54, 24.63], [-6.52, 2.98, 26.87], [-8.66, 4.55, 26.77], [-8.67, 0.43, 28.41], [-6.55, 1.72, 29.2], [-8.65, 0.46, 7.84], [-2.17, -4.37, 7.06], [-2.16, -3.08, 9.4], [-8.64, 4.57, 9.53], [-4.32, -6.1, 11.67], [-2.16, -4.56, 11.63], [-2.16, -3.05, 13.81], [-4.32, -1.53, 13.81], [-4.32, -6.11, 15.97], [-2.16, -4.58, 15.97], [-2.16, -3.05, 18.13], [-4.32, -1.53, 18.13], [-4.32, -6.11, 20.29], [-2.16, -4.58, 20.29], [-2.16, -3.05, 22.45], [-4.32, -1.53, 22.45], [-4.31, -6.09, 24.59], [-2.16, -4.55, 24.63], [-2.21, -3.08, 26.86], [-4.33, -1.49, 26.83], [-4.34, -5.7, 28.38], [-2.19, -4.42, 29.16], [-4.33, -11.76, 7.84], [-6.49, -10.48, 7.06], [-6.48, -9.19, 9.4], [-4.32, -7.65, 9.53], [-4.32, 0.01, 11.67], [-6.48, -10.67, 11.63], [-6.48, -9.16, 13.81], [-8.64, -7.64, 13.81], [-4.32, 0.0, 15.97], [-2.16, 1.53, 15.97], [-6.48, -9.16, 18.13], [-8.64, -7.64, 18.13], [-4.32, 0.0, 20.29], [-2.16, 1.53, 20.29], [-6.48, -9.16, 22.45], [-8.64, -7.64, 22.45], [-4.33, -0.01, 24.64], [-2.17, 1.53, 24.62], [-6.49, -9.2, 26.82], [-8.67, -7.69, 26.73], [-4.32, 0.25, 28.87], [-6.47, -10.45, 29.12], [-8.65, -5.65, 7.84], [-10.81, -4.37, 7.06], [-10.8, -3.08, 9.4], [-8.64, -1.54, 9.53], [-4.32, -12.2, 11.67], [-10.8, -4.56, 11.63], [-10.8, -3.05, 13.81], [-4.32, -7.64, 13.81], [0.0, 0.0, 15.97], [-10.8, -4.58, 15.97], [-10.8, -3.05, 18.13], [-4.32, -7.64, 18.13], [0.0, 0.0, 20.29], [-10.8, -4.58, 20.29], [-10.8, -3.05, 22.45], [-4.32, -7.64, 22.45], [-0.01, -0.0, 24.61], [-10.8, -4.58, 24.62], [-10.78, -3.12, 26.84], [-4.31, -7.69, 26.7], [-4.32, -11.77, 28.46], [-10.78, -4.4, 29.18], [-3.57, -1.21, 48.92], [-6.81, -10.37, 48.94], [-8.96, 3.89, 45.67], [-3.58, -1.21, 45.66], [-3.57, -1.2, 42.39], [-4.65, -4.26, 42.39], [-8.97, 3.89, 39.12], [-3.57, -1.2, 39.12], [-3.54, -1.2, 35.92], [-6.79, -10.4, 35.86], [-8.66, 3.64, 32.33], [-4.09, -1.02, 31.13], [-5.73, -7.32, 48.92], [-4.65, -4.26, 48.94], [-11.12, -2.22, 45.67], [-5.74, -7.32, 45.66], [-5.73, -7.31, 42.39], [-6.81, -10.37, 42.39], [-11.13, -2.22, 39.12], [-5.73, -7.31, 39.12], [-5.71, -7.29, 35.79], [-4.64, -4.2, 35.77], [-11.16, -2.33, 32.49], [-5.69, -7.25, 32.53], [-7.89, -3.24, 48.92], [-6.81, -0.19, 48.94], [-4.64, -4.25, 45.67], [-7.9, -3.24, 45.66], [-7.89, -3.24, 42.39], [-8.97, -6.3, 42.39], [-4.65, -4.26, 39.12], [-7.89, -3.24, 39.12], [-7.9, -3.22, 35.87], [-6.73, -0.18, 35.83], [-4.68, -4.2, 32.37], [-7.93, -3.16, 32.7], [-10.05, 0.83, 48.92], [-8.97, 3.88, 48.94], [-6.8, -0.18, 45.67], [-10.06, 0.83, 45.66], [-10.05, 0.83, 42.39], [-11.13, -2.22, 42.39], [-6.81, -0.19, 39.12], [-10.05, 0.83, 39.12], [-10.06, 0.79, 35.89], [-9.02, 3.86, 35.76], [-6.95, -0.1, 32.54], [-10.1, 0.78, 32.74], [-5.73, 2.87, 48.92], [-8.97, -6.3, 48.94], [-6.8, -10.36, 45.67], [-5.74, 2.87, 45.66], [-5.73, 2.87, 42.39], [-6.81, -0.19, 42.39], [-6.81, -10.37, 39.12], [-5.73, 2.87, 39.12], [-5.72, 2.9, 35.92], [-8.94, -6.28, 35.87], [-6.74, -10.3, 32.61], [-5.53, 2.88, 32.79], [-12.21, -5.28, 48.92], [-11.13, -2.23, 48.94], [-8.96, -6.29, 45.67], [-12.22, -5.28, 45.66], [-12.21, -5.28, 42.39], [-8.97, 3.89, 42.39], [-8.97, -6.3, 39.12], [-12.21, -5.28, 39.12], [-12.18, -5.33, 35.85], [-11.16, -2.26, 35.84], [-8.93, -6.23, 32.58], [-12.3, -5.46, 32.65]], "relaxed_positions_A": [[-4.33, -5.65, 7.84], [-6.49, -4.37, 7.06], [-6.48, -3.08, 9.4], [-4.32, -1.54, 9.53], [-8.64, -6.1, 11.67], [-6.48, -4.56, 11.63], [-6.48, -3.05, 13.81], [-8.64, -1.53, 13.81], [-8.64, -6.11, 15.97], [-6.48, -4.58, 15.97], [-6.48, -3.05, 18.13], [-8.64, -1.53, 18.13], [-8.64, -6.11, 20.29], [-6.48, -4.58, 20.29], [-6.48, -3.05, 22.45], [-8.64, -1.53, 22.45], [-8.64, -6.1, 24.6], [-6.48, -4.57, 24.64], [-6.45, -3.07, 26.84], [-8.64, -1.56, 26.74], [-8.64, -5.68, 28.4], [-6.48, -4.4, 29.16], [-4.33, 0.46, 7.84], [-6.49, 1.74, 7.06], [-6.48, 3.03, 9.4], [-8.64, -7.65, 9.53], [-8.64, 0.01, 11.67], [-6.48, 1.55, 11.63], [-6.48, 3.05, 13.81], [-8.64, 4.58, 13.81], [-8.64, 0.0, 15.97], [-6.48, 1.53, 15.97], [-6.48, 3.05, 18.13], [-8.64, 4.58, 18.13], [-8.64, 0.0, 20.29], [-6.48, 1.53, 20.29], [-6.48, 3.05, 22.45], [-8.64, 4.58, 22.45], [-8.64, 0.02, 24.6], [-6.48, 1.54, 24.63], [-6.51, 2.99, 26.86], [-8.65, 4.55, 26.77], [-8.66, 0.42, 28.43], [-6.53, 1.72, 29.2], [-8.65, 0.46, 7.84], [-2.17, -4.37, 7.06], [-2.16, -3.08, 9.4], [-8.64, 4.57, 9.53], [-4.32, -6.1, 11.67], [-2.16, -4.56, 11.63], [-2.16, -3.05, 13.81], [-4.32, -1.53, 13.81], [-4.32, -6.11, 15.97], [-2.16, -4.58, 15.97], [-2.16, -3.05, 18.13], [-4.32, -1.53, 18.13], [-4.32, -6.11, 20.29], [-2.16, -4.58, 20.29], [-2.16, -3.05, 22.45], [-4.32, -1.53, 22.45], [-4.31, -6.09, 24.59], [-2.16, -4.55, 24.63], [-2.2, -3.07, 26.84], [-4.33, -1.49, 26.84], [-4.33, -5.69, 28.4], [-2.18, -4.39, 29.16], [-4.33, -11.76, 7.84], [-6.49, -10.48, 7.06], [-6.48, -9.19, 9.4], [-4.32, -7.65, 9.53], [-4.32, 0.01, 11.67], [-6.48, -10.67, 11.63], [-6.48, -9.16, 13.81], [-8.64, -7.64, 13.81], [-4.32, 0.0, 15.97], [-2.16, 1.53, 15.97], [-6.48, -9.16, 18.13], [-8.64, -7.64, 18.13], [-4.32, 0.0, 20.29], [-2.16, 1.53, 20.29], [-6.48, -9.16, 22.45], [-8.64, -7.64, 22.45], [-4.33, -0.01, 24.63], [-2.17, 1.53, 24.62], [-6.48, -9.2, 26.81], [-8.66, -7.69, 26.74], [-4.31, 0.25, 28.85], [-6.47, -10.45, 29.13], [-8.65, -5.65, 7.84], [-10.81, -4.37, 7.06], [-10.8, -3.08, 9.4], [-8.64, -1.54, 9.53], [-4.32, -12.2, 11.67], [-10.8, -4.56, 11.63], [-10.8, -3.05, 13.81], [-4.32, -7.64, 13.81], [0.0, 0.0, 15.97], [-10.8, -4.58, 15.97], [-10.8, -3.05, 18.13], [-4.32, -7.64, 18.13], [0.0, 0.0, 20.29], [-10.8, -4.58, 20.29], [-10.8, -3.05, 22.45], [-4.32, -7.64, 22.45], [-0.01, -0.0, 24.61], [-10.81, -4.58, 24.62], [-10.78, -3.1, 26.82], [-4.31, -7.68, 26.72], [-4.32, -11.77, 28.47], [-10.78, -4.38, 29.18], [-3.56, -1.21, 48.9], [-6.8, -10.38, 48.92], [-8.95, 3.89, 45.65], [-3.57, -1.21, 45.64], [-3.56, -1.21, 42.37], [-4.64, -4.26, 42.37], [-8.96, 3.89, 39.1], [-3.56, -1.21, 39.1], [-3.54, -1.2, 35.91], [-6.79, -10.4, 35.85], [-8.66, 3.65, 32.33], [-4.07, -1.02, 31.11], [-5.72, -7.32, 48.9], [-4.64, -4.27, 48.92], [-11.11, -2.22, 45.65], [-5.73, -7.32, 45.64], [-5.72, -7.32, 42.37], [-6.8, -10.37, 42.37], [-11.13, -2.22, 39.1], [-5.72, -7.32, 39.1], [-5.71, -7.29, 35.78], [-4.63, -4.2, 35.76], [-11.17, -2.32, 32.49], [-5.69, -7.25, 32.52], [-7.88, -3.25, 48.9], [-6.8, -0.19, 48.92], [-4.63, -4.25, 45.65], [-7.89, -3.24, 45.64], [-7.88, -3.24, 42.37], [-8.96, -6.3, 42.37], [-4.64, -4.26, 39.1], [-7.88, -3.24, 39.1], [-7.9, -3.22, 35.85], [-6.73, -0.19, 35.82], [-4.68, -4.2, 32.4], [-7.94, -3.18, 32.68], [-10.04, 0.83, 48.9], [-8.96, 3.88, 48.92], [-6.79, -0.18, 45.65], [-10.05, 0.83, 45.64], [-10.05, 0.83, 42.37], [-11.13, -2.22, 42.37], [-6.8, -0.19, 39.1], [-10.05, 0.83, 39.1], [-10.05, 0.79, 35.87], [-9.02, 3.86, 35.75], [-6.95, -0.12, 32.52], [-10.09, 0.78, 32.71], [-5.72, 2.86, 48.9], [-8.96, -6.3, 48.92], [-6.79, -10.36, 45.65], [-5.73, 2.87, 45.64], [-5.72, 2.87, 42.37], [-6.8, -0.19, 42.37], [-6.8, -10.37, 39.1], [-5.72, 2.87, 39.1], [-5.72, 2.89, 35.9], [-8.94, -6.29, 35.85], [-6.75, -10.3, 32.61], [-5.54, 2.86, 32.77], [-12.2, -5.28, 48.9], [-11.12, -2.23, 48.92], [-8.95, -6.29, 45.65], [-12.21, -5.28, 45.64], [-12.21, -5.28, 42.37], [-8.96, 3.89, 42.37], [-8.96, -6.3, 39.1], [-12.21, -5.28, 39.1], [-12.19, -5.32, 35.84], [-11.16, -2.26, 35.83], [-8.93, -6.25, 32.57], [-12.3, -5.45, 32.62]], "largest_force_eV_per_A": 0.015}, "notes_on_the_results": {"warnings": ["The joined cell has rearranged, moving an atom of Br in KBr by 1.5 Å, and another search could end elsewhere."]}, "run_times": ["structure search with the learned potential PET-MAD and D3 (182 atoms): 257 s on 16 vCPUs (AMD EPYC).", "r²SCAN+rVV10 potentials and edges of a bulk crystal in our DFT code, 2 runs (2 atoms): 4 s each on 16 vCPUs (AMD EPYC).", "HSE06 band edges of a bulk crystal in our DFT code, 2 runs (2 atoms): 8 to 13 s each on 16 vCPUs (AMD EPYC, Intel Xeon).", "r²SCAN+rVV10 relaxation of a slab in our DFT code, 3 runs (72 to 182 atoms): 70 to 329 s each on 16 vCPUs (AMD EPYC, Intel Xeon).", "r²SCAN+rVV10 single point of a slab in our DFT code, 3 runs (72 to 182 atoms): 25 to 237 s each on 16 vCPUs (AMD EPYC)."]}